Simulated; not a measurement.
{"formula": "TlGd2CuS4", "space_group": "Cmcm", "property": "orbital make-up of the electronic states", "method": {"name": "r²SCAN, with Löwdin's projections of the states", "program": "our DFT code", "known_error": "In our tests on 61 crystals, our DFT code and VASP agreed within 0.05 eV on a centre and 1 point on a share nine times in ten, but another choice of orbitals often changes a share by 10 to 60% of itself, and typically moves a centre by 0.1 eV, or by 0.3 for an early metal's d and 0.7 for a metal's p."}, "notes": ["Our DFT code projects the states on free atoms' orbitals, made orthogonal by Löwdin's method, and our own script averages over energy, so counts and shares are approximate.", "A shell's centre is the mean energy of the middle 80% of its filled states, over all its element's atoms, and its marks are the means around their 10% and 90% points. Its count includes its share of the bonds, so a formally empty shell has one too.", "r²SCAN puts Gd's filled 4f states about 3 eV too high, and its empty ones too low.", "Energies are from the valence-band top, and states are counted down to −12 eV, or −17 for Tl 6s, Tl 6p, Gd 5d and S 3p. A shell may have gaps between its marks, so its centre is a mean and needn't be a level. Weight in a distant band can pull a mark far out, and the centre too.", "The shares of the highest filled and the lowest empty state are means over any states that are degenerate with them. Those within 0.3 eV can differ, since a flatter band nearby can outweigh that state.", "The rest of the states lies in shells that aren't named, such as most elements' outer s, or in no orbital, as between the atoms. Most metals' empty p shells aren't projected on, so their neighbours' counts and shares take in part of that weight.", "The d shell of Gd is wide enough to take in part of the neighbours' states, so its weight in the filled states can be too high.", "These states are calculated without spin–orbit coupling, which would split Gd 4f and Tl 6p.", "The remaining notes are on the crystal's structure and ground state.", "r²SCAN can choose the wrong magnetic order, or give one to a crystal that really has none."], "caution": "The crystal's structure or ground state is in some doubt; see the notes after the results.", "structure": {"cell": {"a": 3.987, "b": 13.68, "c": 13.801}, "sites": [["Tl", "4c", 0, 0.1059, 0.25], ["Gd", "8f", 0, 0.3658, 0.0619], ["Cu", "4c", 0, 0.834, 0.25], ["S", "4a", 0, 0, 0], ["S", "4c", 0, 0.4266, 0.25], ["S", "8f", 0, 0.2619, 0.6114]], "relaxed_in": "r²SCAN", "starting_structure": "a guess, made by putting other elements into another crystal's structure, and relaxing or resizing it with learned potentials"}, "values": {"filled_shells": {"Tl 6s": {"electrons_per_atom": 1.9, "centre_eV": -4.5, "lower_mark_eV": -6.1, "upper_mark_eV": -1.8}, "Tl 6p": {"electrons_per_atom": 0.9, "centre_eV": null, "lower_mark_eV": null, "upper_mark_eV": -1.7}, "Gd 5d": {"electrons_per_atom": 1.8, "centre_eV": null, "lower_mark_eV": null, "upper_mark_eV": -1.5}, "Gd 4f": {"electrons_per_atom": 7.1, "centre_eV": -5.06, "lower_mark_eV": -5.1, "upper_mark_eV": -4.9}, "Cu 3d": {"electrons_per_atom": 9.7, "centre_eV": -1.96, "lower_mark_eV": -3.7, "upper_mark_eV": -0.7}, "S 3p": {"electrons_per_atom": 4.7, "centre_eV": -3.03, "lower_mark_eV": -4.8, "upper_mark_eV": -1.1}}, "shares_within_0.3_eV_of_the_valence_band_top_percent": {"S 3p": 48, "Cu 3d": 38, "Tl 6s": 5, "Gd 5d": 3, "Gd 4f": 2, "Tl 6p": 1, "the rest": 3}, "shares_within_0.3_eV_of_the_conduction_band_bottom_percent": {"Gd 5d": 70, "Gd 4f": 12, "S 3p": 9, "Tl 6p": 2, "Cu 3d": 1, "the rest": 6}, "shares_of_the_highest_filled_state_percent": {"S 3p": 51, "Cu 3d": 35, "Tl 6s": 6, "Gd 5d": 2, "Gd 4f": 2, "the rest": 4}, "shares_of_the_lowest_empty_state_percent": {"Gd 5d": 76, "Gd 4f": 6, "S 3p": 6, "Tl 6p": 5, "Cu 3d": 1, "the rest": 6}}, "ground_state": {"method": "r²SCAN", "program": "our DFT code", "energy_above_hull_meV_per_atom": 0, "magnetic_order": "antiferromagnetic"}, "notes_on_the_results": {"notes": ["Part of Tl 6p lies far down, among the s bands, which pull its lower mark down to −12.9 eV, and can pull its centre too, which comes out at −5.08 eV, so neither is given as a value.", "Part of Gd 5d lies far down, among the s bands, which pull its lower mark down to −12.5 eV, and can pull its centre too, which comes out at −4.22 eV, so neither is given as a value.", "The remaining notes are on the crystal's structure and ground state.", "Without spin–orbit coupling, a narrow gap in r²SCAN of a compound of Sb, Te, Hg or Tl can be too wide as well as too narrow."]}, "run_times": {"this_property": ["Our DFT code, r²SCAN single point with density of states (16 atoms, 147 k-points, 900-point k-mesh for the density of states, spin-polarised): 3.7 min on 16 vCPUs (AMD EPYC)."]}}